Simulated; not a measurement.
{"series": "The size of C on a site of Si in crystals with a gap, at the charge +1", "what_changes": "the host", "about": "These values are gathered from the members' own records, and the series may have further members that aren't given here. A pair of members is compared in the methods that have both. The methods disagree on it if two put it in opposite orders, each by more than any stated margin, and it's otherwise too close to tell if one is within that margin. Signs are counted likewise. A percentage is null where the mean size is within the margin. Agreement between methods doesn't show that they're right.", "quantities": [{"quantity": "the relaxation volume with the Fermi level tied to the conduction band's edge, in Å³", "methods_and_checks": ["Plane-wave PAW DFT, from supercells' stresses, with each method on its own lattice. Against measurements, and as a share of their mean size, HSE06 missed the volumes of 12 dopants in Si, Ge, GaAs and diamond by 20% on average, the pressure shifts of 16 levels in Si, Ge, GaAs and InP by 19%, and the traceless dipoles of 6 defects in Si and diamond by 26%, with every clear sign right. Most of those levels' shifts are largely the band's own. No other host was checked, and so no oxide or nitride."], "members": [{"member": "α-quartz", "note": "This volume may depend on the supercell."}, {"member": "β-Si3N4", "HSE06": -2.6, "DD-r²SCAN": -2.4, "r²SCAN": -2.5}]}]}